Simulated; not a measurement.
{"material": "Immm LiC(011) on P4mm BaTiO₃(100)", "family": "junctions of semiconductors and insulators", "design": {"substrate": "BaTiO3", "film": "LiC", "fit": 1}, "method": "One abrupt interface between two stoichiometric slabs in vacuum, at 0 K, with the film strained to the substrate. Indices are on the axes of each space group's standard setting. Each crystal was relaxed beforehand in r²SCAN+rVV10 in VASP. The learned potential PET-MAD ranked its faces and endings, and with D3 chose the arrangement, and but for magnetic metals and some other magnets set the film's thinning and inner displacements and each slab's far face, which DFT holds as they are. r²SCAN+rVV10 in our DFT code (PAW, 480 eV, dipole correction) relaxed up to 6 Å on each side of the interface, and the same atoms of each slab alone, for up to three pairs of endings. The values are those of the pair with the highest work of separation less the cost of its two cuts, which is the potential's less what the bare slabs gain in DFT. Band edges are those of the unstrained bulk crystals in HSE06, plus any spin–orbit shift from r²SCAN in VASP, lined up by the atoms' potentials in each slab's middle, and followed to the interface along any field there.", "check_against_measurements": {"summary": "The valence offsets were compared with published measurements on 103 pairs, whatever face was measured, and the conduction offsets on 40, many of them derived from measured gaps. They were 0.91 and 0.93 eV off (root mean square). Half of the valence offsets were within 0.38 eV, but 19 missed by over 1 eV, and the worst by 3.9 eV. Sorted afterwards, those with a face that is said to be made neutral by a partly filled plane, or with a warning of a field, did no better than predicting no change, and those with a gap of over 6 eV were about 1.2 eV off. The work and the dipole are unchecked. About a fifth of the library was added after this comparison: most of its magnets, ordered alloys and semimetals, every crystal of over 24 atoms, and those with Pr, Nd or a noble gas.", "properties": {"valence offset": {"bar": "missed, with a mean error in a change of 0.92 eV, against a bar of 0.35 and 1.76 for predicting no change", "least_change_taken_as_resolved": "0.95 eV"}, "conduction offset": {"bar": "missed, with a mean error in a change of 0.70 eV, against a bar of 0.35 and 1.42 for predicting no change", "least_change_taken_as_resolved": "0.95 eV"}}}, "known_limit": "Our DFT code often warns that a k-mesh, which is shifted off Γ, lacks the crystal's symmetry. For 107 bulk crystals with that warning, the HSE06 gaps were within 0.1 eV of VASP's. Its effect on the slabs is untested.", "warnings": ["Nothing tests how far the two crystals would react in time, or whether this interface could be grown. Other faces, endings or oxygen contents can give very different values."], "caution": "Some of these results are doubtful; see the notes after them.", "substrate": {"formula": "BaTiO3", "space_group": "P4mm", "lattice_lengths_A": [3.976, 3.976, 4.038], "face": "(100)", "cells_in_the_ending": 1, "outer_planes_before_relaxing": "TiO₂, BaO at 2.0 Å", "on_the_relaxed_bare_face": "each element's outermost atom lies at a depth of 0.0 Å for O, 0.1 Å for Ti and 1.9 Å for Ba", "hse06_gap_eV": 3.28, "r2scan_rvv10_gap_without_spin_orbit_coupling_eV": 2.21, "spin_orbit_coupling_included": true, "bare_ionisation_energy_eV": 7.45, "bare_electron_affinity_eV": 4.17}, "film": {"formula": "LiC", "space_group": "Immm", "lattice_lengths_A": [3.582, 4.812, 5.329], "face": "(011)", "cells_in_the_ending": 1, "outer_planes_before_relaxing": "Li, C at 0.5 Å, C at 1.4 Å, Li at 1.9 Å", "on_the_relaxed_bare_face": "each element's outermost atom lies at a depth of 0.0 Å for Li and 0.4 Å for C", "note": "The lattice lengths are the unstrained crystal's, and the bare levels the strained film's.", "hse06_gap_eV": 4.64, "r2scan_rvv10_gap_without_spin_orbit_coupling_eV": 3.68, "spin_orbit_coupling_included": false, "bare_ionisation_energy_eV": 6.16, "bare_electron_affinity_eV": 1.51}, "fit": "5 cells of LiC(011) on 4 of BaTiO₃(100), with [11-1] along [001], in 64.2 Å² and 220 atoms; the film is strained by +0.7% and −0.8% in the plane and +0.1% along its normal", "values": {"valence_offset_eV": 0.35, "conduction_offset_eV": 1.7, "work_of_separation_J_per_m2": 1.27, "shortest_distance_across_A": 1.93, "interface_dipole_eV": -0.95, "alignment": "staggered (type II), with the lower conduction edge in BaTiO₃ and the higher valence edge in LiC"}, "standard_errors": {}, "definitions": {"valence_offset_eV": "The film's valence edge less the substrate's.", "conduction_offset_eV": "The film's conduction edge less the substrate's.", "work_of_separation_J_per_m2": "The energy to part the interface into two relaxed slabs, with the film still strained.", "shortest_distance_across_A": "The shortest distance between an atom of the substrate and one of the film.", "interface_dipole_eV": "How far joining raises the film's levels against the substrate's, from where a common vacuum level puts them."}, "search": ["the learned potential PET-MAD, with D3's dispersion, relaxed 32 placings of 2 pairs of endings, and has a work of separation of 1.37 J/m² for this one", "BaTiO₃ ends, before relaxing and in one cell of its face, in TiO₂, BaO at 2.0 Å", "LiC ends, before relaxing and in one cell of its face, in Li, C at 0.5 Å, C at 1.4 Å, Li at 1.9 Å"], "other_endings": ["in the same DFT with BaTiO₃ ending in BaO, TiO₂ at 2.0 Å, which ranks 0.67 J/m² behind: valence offset −1.08 eV, conduction offset +0.28 eV, dipole +1.25 eV and work of separation 0.60 J/m², with a bare ionisation energy of 3.83 eV for BaTiO₃ and Li–O nearest across (its joined cell's furthest atom, of Li, moved 1.72 Å; less sure, for a rearranged joined cell)"], "bonding": "shortest distance across 1.93 Å (Li–O, the film's atom first); contacts within 1.17 times their covalent radii and 0.7 Å of both atoms' shortest: Li–O 12.5 per nm² at 1.93–2.20 Å, C–Ti 6.2 per nm² at 2.24–2.38 Å, Li–Ti 4.7 per nm² at 2.59–2.68 Å", "structure": {"cell_A": [[0.0, 4.038, 0.0], [-15.905, 0.0, 0.0], [0.0, 0.0, 53.76]], "symbols": "Ba O Ti O O Ba O Ti O O Ba O Ti O O Ba O Ti O O Ba O Ti O O Ba O Ti O O Ba O Ti O O Ba O Ti O O Ba O Ti O O Ba O Ti O O Ba O Ti O O Ba O Ti O O Ba O Ti O O Ba O Ti O O Ba O Ti O O Ba O Ti O O Ba O Ti O O Ba O Ti O O Ba O Ti O O Ba O Ti O O Li C C Li Li C C Li Li C C Li Li C C Li Li C C Li Li C C Li Li C C Li Li C C Li Li C C Li Li C C Li Li C C Li Li C C Li Li C C Li Li C C Li Li C C Li Li C C Li Li C C Li Li C C Li Li C C Li Li C C Li Li C C Li Li C C Li Li C C Li Li C C Li Li C C Li Li C C Li Li C C Li Li C C Li Li C C Li Li C C Li", "substrate_atoms": 100, "positions_from_the_learned_potential_A": [[-11.92, 0.02, 7.23], [-9.95, 1.97, 7.19], [-9.92, 2.07, 9.08], [-9.94, 3.97, 9.09], [-11.94, 1.98, 9.1], [-11.92, 0.01, 11.14], [-9.94, 1.97, 11.13], [-9.94, 2.09, 13.1], [-9.94, 3.95, 13.1], [-11.93, 1.97, 13.1], [-11.93, 0.01, 15.08], [-9.94, 1.97, 15.08], [-9.94, 2.09, 17.07], [-9.94, 3.95, 17.07], [-11.93, 1.97, 17.07], [-11.93, 0.01, 19.06], [-9.94, 1.97, 19.06], [-9.98, 2.1, 21.02], [-9.91, 3.94, 21.08], [-11.86, 1.97, 21.06], [-11.98, 0.03, 23.01], [-9.92, 1.97, 23.13], [-10.15, 2.09, 25.02], [-10.0, 3.92, 25.15], [-11.97, 1.94, 24.98], [-7.94, 0.02, 7.23], [-5.97, 1.97, 7.19], [-5.95, 2.07, 9.08], [-5.97, 3.97, 9.09], [-7.96, 1.98, 9.1], [-7.95, 0.01, 11.14], [-5.97, 1.97, 11.13], [-5.96, 2.09, 13.1], [-5.96, 3.95, 13.1], [-7.95, 1.97, 13.1], [-7.95, 0.01, 15.08], [-5.96, 1.97, 15.08], [-5.96, 2.09, 17.07], [-5.96, 3.95, 17.07], [-7.95, 1.97, 17.07], [-7.95, 0.01, 19.06], [-5.96, 1.97, 19.06], [-6.04, 2.09, 21.06], [-5.97, 3.94, 21.05], [-7.93, 1.96, 21.08], [-7.97, 0.02, 23.18], [-5.93, 1.96, 23.02], [-5.96, 2.13, 25.0], [-5.77, 3.94, 25.01], [-7.8, 2.02, 25.15], [-3.97, 0.02, 7.23], [-2.0, 1.97, 7.19], [-1.97, 2.07, 9.08], [-1.99, 3.97, 9.09], [-3.98, 1.98, 9.1], [-3.97, 0.01, 11.14], [-1.99, 1.97, 11.13], [-1.99, 2.09, 13.1], [-1.99, 3.95, 13.1], [-3.98, 1.97, 13.1], [-3.98, 0.01, 15.08], [-1.99, 1.97, 15.08], [-1.99, 2.09, 17.07], [-1.99, 3.95, 17.07], [-3.98, 1.97, 17.07], [-3.98, 0.01, 19.06], [-1.99, 1.97, 19.06], [-2.05, 2.08, 21.02], [-1.97, 3.93, 21.03], [-3.93, 1.96, 21.04], [-3.97, 4.02, 23.0], [-1.95, 1.92, 23.01], [-2.05, 2.0, 24.98], [-1.95, 3.82, 25.05], [-3.86, 1.85, 24.99], [-15.9, 0.02, 7.23], [-13.92, 1.97, 7.19], [-13.9, 2.07, 9.08], [-13.92, 3.97, 9.09], [-0.01, 1.98, 9.1], [-15.9, 0.01, 11.14], [-13.92, 1.97, 11.13], [-13.92, 2.09, 13.1], [-13.92, 3.95, 13.1], [0.0, 1.97, 13.1], [0.0, 0.01, 15.08], [-13.92, 1.97, 15.08], [-13.92, 2.09, 17.07], [-13.92, 3.95, 17.07], [0.0, 1.97, 17.07], [0.0, 0.01, 19.06], [-13.92, 1.97, 19.06], [-13.99, 2.1, 21.03], [-13.9, 3.96, 21.03], [-15.86, 1.98, 21.03], [-0.03, 0.02, 23.02], [-13.92, 2.02, 23.0], [-14.05, 2.21, 24.97], [-13.89, 4.03, 25.01], [-15.86, 2.03, 25.0], [-9.79, 0.19, 46.57], [-8.86, 2.07, 46.19], [-11.67, 0.44, 45.31], [-10.72, 2.36, 44.83], [-11.56, 0.66, 43.12], [-10.62, 2.59, 42.64], [-10.25, 3.35, 41.72], [-9.29, 1.23, 41.25], [-10.12, 3.56, 39.54], [-9.16, 1.44, 39.07], [-8.82, 2.21, 38.14], [-11.04, 1.7, 37.68], [-11.87, 0.0, 35.97], [-10.91, 1.92, 35.5], [-10.58, 2.69, 34.57], [-9.61, 0.57, 34.1], [-10.45, 2.91, 32.39], [-9.48, 0.79, 31.93], [-9.13, 1.63, 31.09], [-11.37, 0.99, 30.5], [-9.07, 1.64, 29.02], [-11.19, 1.17, 28.25], [-10.64, 1.82, 27.34], [-9.76, 3.88, 27.07], [-12.97, 1.81, 46.57], [-12.05, 3.68, 46.19], [-14.85, 2.06, 45.31], [-13.9, 3.97, 44.83], [-14.74, 2.27, 43.12], [-13.8, 0.16, 42.64], [-13.43, 0.92, 41.72], [-12.47, 2.84, 41.25], [-13.3, 1.14, 39.54], [-12.34, 3.06, 39.07], [-12.0, 3.83, 38.14], [-14.22, 3.32, 37.68], [-15.06, 1.62, 35.97], [-14.09, 3.54, 35.5], [-13.76, 0.27, 34.57], [-12.79, 2.18, 34.1], [-13.63, 0.48, 32.39], [-12.66, 2.4, 31.93], [-12.3, 3.11, 30.97], [-14.57, 2.71, 30.48], [-12.22, 3.16, 28.79], [-14.41, 2.89, 28.29], [-14.06, 2.33, 27.23], [-12.55, 0.6, 26.42], [-3.43, 1.0, 46.57], [-2.5, 2.88, 46.19], [-5.3, 1.25, 45.31], [-4.35, 3.17, 44.83], [-5.2, 1.46, 43.12], [-4.25, 3.4, 42.64], [-3.89, 0.12, 41.72], [-2.93, 2.03, 41.25], [-3.76, 0.33, 39.54], [-2.8, 2.25, 39.07], [-2.46, 3.02, 38.14], [-4.68, 2.51, 37.68], [-5.51, 0.81, 35.97], [-4.55, 2.73, 35.5], [-4.21, 3.5, 34.57], [-3.25, 1.38, 34.1], [-4.08, 3.71, 32.39], [-3.12, 1.59, 31.93], [-2.75, 2.36, 31.01], [-4.95, 1.89, 30.48], [-2.76, 2.6, 28.78], [-4.85, 2.16, 28.3], [-5.4, 2.07, 27.18], [-4.12, 0.26, 26.24], [-0.25, 3.42, 46.57], [-15.23, 1.26, 46.19], [-2.12, 3.67, 45.31], [-1.17, 1.55, 44.83], [-2.02, 3.89, 43.12], [-1.07, 1.78, 42.64], [-0.71, 2.54, 41.72], [-15.65, 0.42, 41.25], [-0.58, 2.76, 39.54], [-15.52, 0.64, 39.07], [-15.18, 1.4, 38.14], [-1.5, 0.9, 37.68], [-2.33, 3.24, 35.97], [-1.37, 1.11, 35.5], [-1.03, 1.88, 34.57], [-0.07, 3.8, 34.1], [-0.9, 2.1, 32.39], [-15.84, 4.02, 31.93], [-15.49, 0.75, 31.01], [-1.79, 0.3, 30.43], [-15.37, 0.84, 28.77], [-1.69, 0.67, 28.22], [-1.73, 1.4, 27.2], [-0.44, 3.49, 26.52], [-6.61, 2.61, 46.57], [-5.68, 0.45, 46.19], [-8.48, 2.86, 45.31], [-7.54, 0.74, 44.83], [-8.38, 3.08, 43.12], [-7.44, 0.97, 42.64], [-7.07, 1.73, 41.72], [-6.11, 3.65, 41.25], [-6.94, 1.95, 39.54], [-5.98, 3.87, 39.07], [-5.64, 0.6, 38.14], [-7.86, 0.09, 37.68], [-8.69, 2.43, 35.97], [-7.73, 0.31, 35.5], [-7.39, 1.07, 34.57], [-6.43, 2.99, 34.1], [-7.26, 1.29, 32.39], [-6.3, 3.21, 31.93], [-5.92, 3.98, 31.02], [-8.18, 3.44, 30.67], [-5.91, 0.09, 28.74], [-8.2, 3.46, 28.62], [-7.87, 0.35, 27.86], [-7.55, 2.18, 27.06]], "relaxed_positions_A": [[-11.92, 0.02, 7.23], [-9.95, 1.97, 7.19], [-9.92, 2.07, 9.08], [-9.94, 3.97, 9.09], [-11.94, 1.98, 9.1], [-11.92, 0.01, 11.14], [-9.94, 1.97, 11.13], [-9.94, 2.09, 13.1], [-9.94, 3.95, 13.1], [-11.93, 1.97, 13.1], [-11.93, 0.01, 15.08], [-9.94, 1.97, 15.08], [-9.94, 2.09, 17.07], [-9.94, 3.95, 17.07], [-11.93, 1.97, 17.07], [-11.93, 0.01, 19.06], [-9.94, 1.97, 19.06], [-9.97, 2.11, 21.04], [-9.92, 3.94, 21.08], [-11.87, 1.98, 21.06], [-11.98, 0.04, 23.02], [-9.93, 1.97, 23.13], [-10.15, 2.09, 25.02], [-10.0, 3.92, 25.15], [-11.97, 1.94, 24.98], [-7.94, 0.02, 7.23], [-5.97, 1.97, 7.19], [-5.95, 2.07, 9.08], [-5.97, 3.97, 9.09], [-7.96, 1.98, 9.1], [-7.95, 0.01, 11.14], [-5.97, 1.97, 11.13], [-5.96, 2.09, 13.1], [-5.96, 3.95, 13.1], [-7.95, 1.97, 13.1], [-7.95, 0.01, 15.08], [-5.96, 1.97, 15.08], [-5.96, 2.09, 17.07], [-5.96, 3.95, 17.07], [-7.95, 1.97, 17.07], [-7.95, 0.01, 19.06], [-5.96, 1.97, 19.06], [-6.04, 2.1, 21.07], [-5.97, 3.94, 21.05], [-7.94, 1.96, 21.08], [-7.97, 0.03, 23.19], [-5.93, 1.96, 23.02], [-5.97, 2.14, 25.01], [-5.76, 3.94, 25.01], [-7.8, 2.03, 25.14], [-3.97, 0.02, 7.23], [-2.0, 1.97, 7.19], [-1.97, 2.07, 9.08], [-1.99, 3.97, 9.09], [-3.98, 1.98, 9.1], [-3.97, 0.01, 11.14], [-1.99, 1.97, 11.13], [-1.99, 2.09, 13.1], [-1.99, 3.95, 13.1], [-3.98, 1.97, 13.1], [-3.98, 0.01, 15.08], [-1.99, 1.97, 15.08], [-1.99, 2.09, 17.07], [-1.99, 3.95, 17.07], [-3.98, 1.97, 17.07], [-3.98, 0.01, 19.06], [-1.99, 1.97, 19.06], [-2.05, 2.08, 21.04], [-1.97, 3.93, 21.03], [-3.94, 1.96, 21.04], [-3.98, 4.02, 23.0], [-1.95, 1.91, 23.0], [-2.05, 2.0, 24.99], [-1.96, 3.82, 25.05], [-3.86, 1.85, 24.99], [-15.9, 0.02, 7.23], [-13.92, 1.97, 7.19], [-13.9, 2.07, 9.08], [-13.92, 3.97, 9.09], [-0.01, 1.98, 9.1], [-15.9, 0.01, 11.14], [-13.92, 1.97, 11.13], [-13.92, 2.09, 13.1], [-13.92, 3.95, 13.1], [0.0, 1.97, 13.1], [0.0, 0.01, 15.08], [-13.92, 1.97, 15.08], [-13.92, 2.09, 17.07], [-13.92, 3.95, 17.07], [0.0, 1.97, 17.07], [0.0, 0.01, 19.06], [-13.92, 1.97, 19.06], [-13.98, 2.1, 21.04], [-13.9, 3.96, 21.03], [-15.86, 1.98, 21.03], [-0.03, 0.03, 23.03], [-13.92, 2.02, 23.0], [-14.06, 2.22, 24.97], [-13.88, 4.04, 25.01], [-15.86, 2.04, 24.99], [-9.79, 0.2, 46.59], [-8.86, 2.07, 46.21], [-11.67, 0.45, 45.33], [-10.72, 2.36, 44.85], [-11.56, 0.66, 43.14], [-10.62, 2.59, 42.66], [-10.25, 3.35, 41.74], [-9.29, 1.23, 41.27], [-10.12, 3.57, 39.56], [-9.16, 1.45, 39.09], [-8.82, 2.22, 38.16], [-11.04, 1.71, 37.7], [-11.87, 0.01, 35.99], [-10.91, 1.93, 35.52], [-10.58, 2.7, 34.59], [-9.61, 0.57, 34.12], [-10.45, 2.91, 32.41], [-9.48, 0.79, 31.95], [-9.13, 1.61, 31.09], [-11.36, 0.99, 30.52], [-9.06, 1.65, 29.03], [-11.19, 1.17, 28.25], [-10.65, 1.83, 27.33], [-9.77, 3.88, 27.07], [-12.97, 1.81, 46.59], [-12.05, 3.69, 46.21], [-14.85, 2.06, 45.33], [-13.9, 3.98, 44.85], [-14.74, 2.28, 43.14], [-13.8, 0.17, 42.66], [-13.43, 0.93, 41.74], [-12.47, 2.85, 41.27], [-13.3, 1.15, 39.56], [-12.34, 3.06, 39.09], [-12.0, 3.83, 38.16], [-14.22, 3.33, 37.7], [-15.06, 1.63, 35.99], [-14.09, 3.54, 35.52], [-13.76, 0.27, 34.59], [-12.79, 2.19, 34.12], [-13.63, 0.49, 32.41], [-12.66, 2.41, 31.95], [-12.3, 3.11, 30.97], [-14.57, 2.71, 30.5], [-12.23, 3.17, 28.81], [-14.43, 2.89, 28.28], [-14.06, 2.33, 27.22], [-12.59, 0.62, 26.46], [-3.43, 1.01, 46.59], [-2.5, 2.88, 46.21], [-5.3, 1.26, 45.33], [-4.36, 3.17, 44.85], [-5.2, 1.47, 43.14], [-4.25, 3.4, 42.66], [-3.89, 0.12, 41.74], [-2.93, 2.04, 41.27], [-3.76, 0.34, 39.56], [-2.8, 2.26, 39.09], [-2.46, 3.02, 38.16], [-4.68, 2.52, 37.7], [-5.51, 0.82, 35.99], [-4.55, 2.74, 35.52], [-4.21, 3.5, 34.59], [-3.25, 1.38, 34.12], [-4.08, 3.72, 32.41], [-3.12, 1.6, 31.95], [-2.75, 2.37, 31.03], [-4.96, 1.88, 30.49], [-2.78, 2.61, 28.81], [-4.86, 2.12, 28.3], [-5.41, 2.07, 27.18], [-4.13, 0.29, 26.3], [-0.25, 3.43, 46.59], [-15.23, 1.27, 46.21], [-2.12, 3.68, 45.33], [-1.17, 1.56, 44.85], [-2.02, 3.89, 43.14], [-1.07, 1.79, 42.66], [-0.71, 2.54, 41.74], [-15.65, 0.42, 41.27], [-0.58, 2.76, 39.56], [-15.52, 0.64, 39.09], [-15.18, 1.41, 38.16], [-1.5, 0.9, 37.7], [-2.33, 3.24, 35.99], [-1.37, 1.12, 35.52], [-1.03, 1.89, 34.59], [-0.07, 3.8, 34.12], [-0.9, 2.1, 32.41], [-15.84, 4.02, 31.95], [-15.48, 0.75, 31.02], [-1.8, 0.3, 30.46], [-15.38, 0.84, 28.8], [-1.7, 0.69, 28.21], [-1.74, 1.4, 27.18], [-0.45, 3.43, 26.6], [-6.61, 2.62, 46.59], [-5.68, 0.46, 46.21], [-8.48, 2.87, 45.33], [-7.54, 0.75, 44.85], [-8.38, 3.09, 43.14], [-7.44, 0.98, 42.66], [-7.07, 1.74, 41.74], [-6.11, 3.65, 41.27], [-6.94, 1.95, 39.56], [-5.98, 3.87, 39.09], [-5.64, 0.6, 38.16], [-7.86, 0.1, 37.7], [-8.69, 2.43, 35.99], [-7.73, 0.31, 35.52], [-7.39, 1.08, 34.59], [-6.43, 3.0, 34.12], [-7.26, 1.3, 32.41], [-6.3, 3.21, 31.95], [-5.93, 3.97, 31.02], [-8.18, 3.44, 30.68], [-5.93, 0.06, 28.76], [-8.21, 3.47, 28.61], [-7.87, 0.34, 27.83], [-7.56, 2.16, 27.05]], "largest_force_eV_per_A": 0.036}, "notes_on_the_results": {"warnings": ["The joined cell has rearranged, moving an atom of C in LiC by 1.3 Å, and another search could end elsewhere."]}, "run_times": ["structure search with the learned potential PET-MAD and D3 (220 atoms): 764 s on 16 vCPUs (AMD EPYC).", "r²SCAN+rVV10 potentials and edges of a bulk crystal in our DFT code, 2 runs (4 to 5 atoms): 5 to 7 s each on 16 vCPUs (AMD EPYC, Intel Xeon).", "HSE06 band edges of a bulk crystal in our DFT code, 2 runs (4 to 5 atoms): 4 to 14 s each on 16 vCPUs (AMD EPYC, Intel Xeon).", "r²SCAN+rVV10 relaxation of a slab in our DFT code, 5 runs (100 to 220 atoms): 118 to 1,132 s each on 16 vCPUs (Intel Xeon).", "r²SCAN+rVV10 single point of a slab in our DFT code, 5 runs (100 to 220 atoms): 57 to 367 s each on 16 vCPUs (Intel Xeon)."]}